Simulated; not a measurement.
{"series": "added HX (3.4 per nm²), on bare amorphous InGaZnO₄", "what_changes": "the halogen X", "about": "These values are gathered from the members' own records, and the series may have further members that aren't given here. A pair of members is compared in the methods that have both. The methods disagree on it if two put it in opposite orders, each by more than any stated margin, and it's otherwise too close to tell if one is within that margin. Signs are counted likewise. A percentage is null where the mean size is within the margin. Agreement between methods doesn't show that they're right.", "quantities": [{"quantity": "the mean energy of HX(g) → HX(surface, split or whole), in eV", "methods_and_checks": ["r²SCAN+rVV10, on the lowest structures that a search on learned potentials and DFT's relaxations found. A mean or a change counts from the starting surface. RPBE, rev-vdW-DF2 and HSE06 are single points on the r²SCAN+rVV10 structures and lattice, and of those only rev-vdW-DF2 has dispersion. The cell keeps the untreated lattice, so a modified layer can be strained. Energies have no zero-point, thermal or spin–orbit terms, and none is a barrier. These values haven't been checked against measurements."], "members": [{"member": "F", "note": "Back bonds broken in the cell: 10. Added atoms that lie beneath a neighbour, other than H on N, O or a halogen: 0. Atoms other than H, N, O, S and halogens that lie over 1.2 Å from the starting places that they best match: 1 Zn (up to 1.5 Å). Still whole: 0 of the 4 HF. New bonds among the surface's own atoms: 4 In–O, 3 Ga–O and 2 Zn–O.", "r²SCAN+rVV10": -2.02, "RPBE": -1.31, "rev-vdW-DF2": -1.73, "HSE06": -1.69}, {"member": "Cl", "note": "Back bonds broken in the cell: 4. Added atoms that lie beneath a neighbour, other than H on N, O or a halogen: 0. Atoms other than H, N, O, S and halogens that lie over 1.2 Å from the starting places that they best match: 1 Zn (up to 1.6 Å). Still whole: 0 of the 4 HCl. New bonds among the surface's own atoms: 2 In–O, 2 Ga–O and 1 Zn–O.", "r²SCAN+rVV10": -2.44, "RPBE": -1.62, "rev-vdW-DF2": -2.13, "HSE06": -2.11}, {"member": "Br", "note": "Back bonds broken in the cell: 4. Added atoms that lie beneath a neighbour, other than H on N, O or a halogen: 0. Atoms other than H, N, O, S and halogens that lie over 1.2 Å from the starting places that they best match: 1 Zn (up to 1.6 Å). Still whole: 0 of the 4 HBr. New bonds among the surface's own atoms: 2 In–O, 2 Ga–O and 1 Zn–O.", "r²SCAN+rVV10": -2.6, "RPBE": -1.72, "rev-vdW-DF2": -2.28, "HSE06": -2.24}], "agreement": {"margin": 0.03, "all methods": {"on_each_member's_sign": {"agree": 3, "disagree": 0}, "on_each_pair's_order": {"agree": 3, "disagree": 0}}, "RPBE against r²SCAN+rVV10": {"on_each_member's_sign": {"agree": 3, "disagree": 0}, "on_each_pair's_order": {"agree": 3, "disagree": 0}, "mean_difference": 0.803, "mean_absolute_difference_as_percent_of_the_mean_size": 34.1, "mean_absolute_difference_in_changes_between_members_as_percent_of_their_mean_size": 29.3}, "rev-vdW-DF2 against r²SCAN+rVV10": {"on_each_member's_sign": {"agree": 3, "disagree": 0}, "on_each_pair's_order": {"agree": 3, "disagree": 0}, "mean_difference": 0.307, "mean_absolute_difference_as_percent_of_the_mean_size": 13.0, "mean_absolute_difference_in_changes_between_members_as_percent_of_their_mean_size": 5.2}, "HSE06 against r²SCAN+rVV10": {"on_each_member's_sign": {"agree": 3, "disagree": 0}, "on_each_pair's_order": {"agree": 3, "disagree": 0}, "mean_difference": 0.34, "mean_absolute_difference_as_percent_of_the_mean_size": 14.4, "mean_absolute_difference_in_changes_between_members_as_percent_of_their_mean_size": 5.2}}}, {"quantity": "the rise of the vacuum level over the slab's inside, in eV", "methods_and_checks": ["r²SCAN+rVV10, on the lowest structures that a search on learned potentials and DFT's relaxations found. A mean or a change counts from the starting surface. RPBE, rev-vdW-DF2 and HSE06 are single points on the r²SCAN+rVV10 structures and lattice, and of those only rev-vdW-DF2 has dispersion. The cell keeps the untreated lattice, so a modified layer can be strained. Energies have no zero-point, thermal or spin–orbit terms, and none is a barrier. These values haven't been checked against measurements. A rebuilt layer's shift of levels depends on the structure that its search ended in, which all the methods share. In 76 such layers a second search moved it by a mean 22% (0.24 eV) in r²SCAN+rVV10, and by up to 2 eV, with a change of sign. It moved 78 plain overlayers' shifts by a mean 4%, and seven of those by 0.05 to 0.5 eV."], "members": [{"member": "F", "r²SCAN+rVV10": -0.14, "RPBE": -0.1, "rev-vdW-DF2": -0.12, "HSE06": -0.12}, {"member": "Cl", "r²SCAN+rVV10": -0.32, "RPBE": -0.23, "rev-vdW-DF2": -0.31, "HSE06": -0.33}, {"member": "Br", "r²SCAN+rVV10": -0.38, "RPBE": -0.3, "rev-vdW-DF2": -0.39, "HSE06": -0.38}], "agreement": {"margin": 0.03, "all methods": {"on_each_member's_sign": {"agree": 3, "disagree": 0}, "on_each_pair's_order": {"agree": 3, "disagree": 0}}, "RPBE against r²SCAN+rVV10": {"on_each_member's_sign": {"agree": 3, "disagree": 0}, "on_each_pair's_order": {"agree": 3, "disagree": 0}, "mean_difference": 0.07, "mean_absolute_difference_as_percent_of_the_mean_size": 25.0, "mean_absolute_difference_in_changes_between_members_as_percent_of_their_mean_size": 20.8}, "rev-vdW-DF2 against r²SCAN+rVV10": {"on_each_member's_sign": {"agree": 3, "disagree": 0}, "on_each_pair's_order": {"agree": 3, "disagree": 0}, "mean_difference": 0.00667, "mean_absolute_difference_as_percent_of_the_mean_size": 4.8, "mean_absolute_difference_in_changes_between_members_as_percent_of_their_mean_size": 12.5}, "HSE06 against r²SCAN+rVV10": {"on_each_member's_sign": {"agree": 3, "disagree": 0}, "on_each_pair's_order": {"agree": 3, "disagree": 0}, "mean_difference": 0.00333, "mean_absolute_difference_as_percent_of_the_mean_size": 3.6, "mean_absolute_difference_in_changes_between_members_as_percent_of_their_mean_size": 12.5}}}, {"quantity": "the energy to take off GaX₃(g), in eV", "methods_and_checks": ["r²SCAN+rVV10. Each value is one local removal from the lowest structure that a search found, with ligands from within 5 Å. What stays behind was only relaxed, so a value is an upper bound, and can jump by several eV between members with the atom that was within reach and how well its hole heals. All the methods share those structures, so their agreement doesn't make such a jump a trend in etching. None has been checked against a measurement. RPBE, rev-vdW-DF2 and HSE06 are single points on the r²SCAN+rVV10 structures and lattice, and of those only rev-vdW-DF2 has dispersion. The cell keeps the untreated lattice, so a modified layer can be strained. Energies have no zero-point, thermal or spin–orbit terms, and none is a barrier."], "members": [{"member": "F", "note": "Bonds cut: 3 Ga–O, 1 Ga–F and 2 In–F. It had 1 of its 3 ligands, and took 2 from other atoms. With the rest in its lowest known form it would be 4.88 eV in r²SCAN+rVV10.", "r²SCAN+rVV10": 6.82, "RPBE": 4.38, "rev-vdW-DF2": 5.83, "HSE06": 5.82}, {"member": "Cl", "note": "Bonds cut: 3 Ga–O, 1 Ga–Cl and 2 Zn–Cl. It had 1 of its 3 ligands, and took 2 from other atoms.", "r²SCAN+rVV10": 5.47, "RPBE": 3.82, "rev-vdW-DF2": 4.88, "HSE06": 4.81}, {"member": "Br", "note": "Bonds cut: 3 Ga–O, 2 Zn–Br and 1 Ga–Br. It had 1 of its 3 ligands, and took 2 from other atoms.", "r²SCAN+rVV10": 5.48, "RPBE": 3.64, "rev-vdW-DF2": 4.86, "HSE06": 4.71}], "agreement": {"margin": 0.03, "all methods": {"on_each_member's_sign": {"agree": 3, "disagree": 0}, "on_each_pair's_order": {"agree": 2, "disagree": 0, "too_close_to_tell": 1}}, "RPBE against r²SCAN+rVV10": {"on_each_member's_sign": {"agree": 3, "disagree": 0}, "on_each_pair's_order": {"agree": 2, "disagree": 0, "too_close_to_tell": 1}, "mean_difference": -1.98, "mean_absolute_difference_as_percent_of_the_mean_size": 33.4, "mean_absolute_difference_in_changes_between_members_as_percent_of_their_mean_size": 58.5}, "rev-vdW-DF2 against r²SCAN+rVV10": {"on_each_member's_sign": {"agree": 3, "disagree": 0}, "on_each_pair's_order": {"agree": 2, "disagree": 0, "too_close_to_tell": 1}, "mean_difference": -0.733, "mean_absolute_difference_as_percent_of_the_mean_size": 12.4, "mean_absolute_difference_in_changes_between_members_as_percent_of_their_mean_size": 29.6}, "HSE06 against r²SCAN+rVV10": {"on_each_member's_sign": {"agree": 3, "disagree": 0}, "on_each_pair's_order": {"agree": 2, "disagree": 0, "too_close_to_tell": 1}, "mean_difference": -0.81, "mean_absolute_difference_as_percent_of_the_mean_size": 13.7, "mean_absolute_difference_in_changes_between_members_as_percent_of_their_mean_size": 25.2}}}, {"quantity": "the energy to take off ZnX₂(g), in eV", "methods_and_checks": ["r²SCAN+rVV10. Each value is one local removal from the lowest structure that a search found, with ligands from within 5 Å. What stays behind was only relaxed, so a value is an upper bound, and can jump by several eV between members with the atom that was within reach and how well its hole heals. All the methods share those structures, so their agreement doesn't make such a jump a trend in etching. None has been checked against a measurement. RPBE, rev-vdW-DF2 and HSE06 are single points on the r²SCAN+rVV10 structures and lattice, and of those only rev-vdW-DF2 has dispersion. The cell keeps the untreated lattice, so a modified layer can be strained. Energies have no zero-point, thermal or spin–orbit terms, and none is a barrier."], "members": [{"member": "F", "note": "Bonds cut: 3 Zn–O, 1 In–F and 1 Zn–F. It had 1 of its 2 ligands, and took 1 from other atoms.", "r²SCAN+rVV10": 4.2, "RPBE": 2.84, "rev-vdW-DF2": 3.58, "HSE06": 3.66}, {"member": "Cl", "note": "Bonds cut: 3 Zn–O, 1 In–Cl and 1 Zn–Cl. It had 1 of its 2 ligands, and took 1 from other atoms.", "r²SCAN+rVV10": 4.11, "RPBE": 2.45, "rev-vdW-DF2": 3.49, "HSE06": 3.31}, {"member": "Br", "note": "Bonds cut: 3 Zn–O, 1 In–Br and 1 Zn–Br. It had 1 of its 2 ligands, and took 1 from other atoms.", "r²SCAN+rVV10": 4.11, "RPBE": 2.3, "rev-vdW-DF2": 3.48, "HSE06": 3.22}], "agreement": {"margin": 0.03, "all methods": {"on_each_member's_sign": {"agree": 3, "disagree": 0}, "on_each_pair's_order": {"agree": 2, "disagree": 0, "too_close_to_tell": 1}}, "RPBE against r²SCAN+rVV10": {"on_each_member's_sign": {"agree": 3, "disagree": 0}, "on_each_pair's_order": {"agree": 2, "disagree": 0, "too_close_to_tell": 1}, "mean_difference": -1.61, "mean_absolute_difference_as_percent_of_the_mean_size": 38.9, "mean_absolute_difference_in_changes_between_members_as_percent_of_their_mean_size": 500.0}, "rev-vdW-DF2 against r²SCAN+rVV10": {"on_each_member's_sign": {"agree": 3, "disagree": 0}, "on_each_pair's_order": {"agree": 2, "disagree": 0, "too_close_to_tell": 1}, "mean_difference": -0.623, "mean_absolute_difference_as_percent_of_the_mean_size": 15.1, "mean_absolute_difference_in_changes_between_members_as_percent_of_their_mean_size": 11.1}, "HSE06 against r²SCAN+rVV10": {"on_each_member's_sign": {"agree": 3, "disagree": 0}, "on_each_pair's_order": {"agree": 2, "disagree": 0, "too_close_to_tell": 1}, "mean_difference": -0.743, "mean_absolute_difference_as_percent_of_the_mean_size": 18.0, "mean_absolute_difference_in_changes_between_members_as_percent_of_their_mean_size": 388.9}}}, {"quantity": "the energy to take off H₂O(g), in eV", "methods_and_checks": ["r²SCAN+rVV10. Each value is one local removal from the lowest structure that a search found, with ligands from within 5 Å. What stays behind was only relaxed, so a value is an upper bound, and can jump by several eV between members with the atom that was within reach and how well its hole heals. All the methods share those structures, so their agreement doesn't make such a jump a trend in etching. None has been checked against a measurement. RPBE, rev-vdW-DF2 and HSE06 are single points on the r²SCAN+rVV10 structures and lattice, and of those only rev-vdW-DF2 has dispersion. The cell keeps the untreated lattice, so a modified layer can be strained. Energies have no zero-point, thermal or spin–orbit terms, and none is a barrier."], "members": [{"member": "F", "note": "Bonds cut: 1 In–O, 1 Ga–O and 1 O–H. It had 1 of its 2 ligands, and took 1 from other atoms. With the rest in its lowest known form it would be 1.96 eV in r²SCAN+rVV10.", "r²SCAN+rVV10": 2.3, "RPBE": 1.56, "rev-vdW-DF2": 2.03, "HSE06": 1.97}, {"member": "Cl", "note": "Bonds cut: 1 In–O, 1 Ga–O and 1 O–H. It had 1 of its 2 ligands, and took 1 from other atoms.", "r²SCAN+rVV10": 2.03, "RPBE": 1.14, "rev-vdW-DF2": 1.69, "HSE06": 1.63}, {"member": "Br", "note": "Bonds cut: 1 In–O, 1 Ga–O and 1 O–H. It had 1 of its 2 ligands, and took 1 from other atoms.", "r²SCAN+rVV10": 2.03, "RPBE": 1.07, "rev-vdW-DF2": 1.66, "HSE06": 1.63}], "agreement": {"margin": 0.03, "all methods": {"on_each_member's_sign": {"agree": 3, "disagree": 0}, "on_each_pair's_order": {"agree": 2, "disagree": 0, "too_close_to_tell": 1}}, "RPBE against r²SCAN+rVV10": {"on_each_member's_sign": {"agree": 3, "disagree": 0}, "on_each_pair's_order": {"agree": 2, "disagree": 0, "too_close_to_tell": 1}, "mean_difference": -0.863, "mean_absolute_difference_as_percent_of_the_mean_size": 40.7, "mean_absolute_difference_in_changes_between_members_as_percent_of_their_mean_size": 81.5}, "rev-vdW-DF2 against r²SCAN+rVV10": {"on_each_member's_sign": {"agree": 3, "disagree": 0}, "on_each_pair's_order": {"agree": 2, "disagree": 0, "too_close_to_tell": 1}, "mean_difference": -0.327, "mean_absolute_difference_as_percent_of_the_mean_size": 15.4, "mean_absolute_difference_in_changes_between_members_as_percent_of_their_mean_size": 37.0}, "HSE06 against r²SCAN+rVV10": {"on_each_member's_sign": {"agree": 3, "disagree": 0}, "on_each_pair's_order": {"agree": 2, "disagree": 0, "too_close_to_tell": 1}, "mean_difference": -0.377, "mean_absolute_difference_as_percent_of_the_mean_size": 17.8, "mean_absolute_difference_in_changes_between_members_as_percent_of_their_mean_size": 25.9}}}]}